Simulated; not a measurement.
{"formula": "Sc4MoSi3", "space_group": "I4/mcm", "property": "plasma frequency and Fermi velocity", "method": {"name": "r²SCAN", "program": "The DFT code and BoltzTraP2 26.3.1", "known_error": "In our tests on 28 metals, its plasma frequencies missed the measured ones by 13% in the median and were mostly too high, most of all in the magnets Fe and FeSn, at 1.7 and 2.6 times the measured."}, "notes": ["BoltzTraP2 interpolated the bands from 1292 irreducible k-points. The sums over the Fermi surface are at 300 K, without spin–orbit coupling. The plasma frequency is Drude's, unscreened. All electrons are taken to have one mean free path λ, which isn't calculated. Correlations that make electrons heavier are left out."], "values": {"plasma_frequency_eV": 2.38, "rms_fermi_velocity_1e5_m_per_s": 2.34, "resistivity_times_mean_free_path_1e-16_ohm_m2": 23.4, "lowest_plasma_frequency_eV": 2.2, "highest_plasma_frequency_eV": 2.69, "resistivity_times_mean_free_path_along_best_axis_1e-16_ohm_m2": 21.7, "resistivity_times_mean_free_path_along_worst_axis_1e-16_ohm_m2": 24.3}, "structure": {"cell": {"a": 10.407, "c": 5.254}, "sites": [["Sc", "16k", 0.0814, 0.2207, 0], ["Mo", "4b", 0, 0.5, 0.25], ["Si", "4a", 0, 0, 0.25], ["Si", "8h", 0.1525, 0.6525, 0]], "relaxed_in": "r²SCAN", "starting_structure": "a guess, made by putting other elements into another crystal's structure, and relaxing or resizing it with learned potentials"}, "ground_state": {"method": "r²SCAN", "program": "dft", "energy_above_hull_meV_per_atom": 15, "magnetic_order": "none"}, "notes_on_the_results": {"notes": ["The plasma frequency is 2.20 eV in the ab plane and 2.69 along c, with a root mean square of 2.38. On their own k-mesh, these sums have 0.70 states per eV and atom at the Fermi level.", "The resistivity times λ is 24.3 × 10⁻¹⁶ Ω m² in the ab plane and 21.7 along c, with a harmonic mean of 23.4."]}, "run_times": {"this_property": ["r²SCAN single point with band energies, 9 runs (16 atoms, 160 k-points): from 9 s (bands at 42 k-points) to 32 s (bands at 1,292 k-points) on 16 vCPUs (AMD EPYC), summing to 2.9 min.", "BoltzTraP2, band interpolation and Boltzmann transport, 5 runs (16 atoms): from 4 s (9 bands, 42 irreducible k-points) to 15 s (11 bands, 1,292 irreducible k-points) on 4 vCPUs (AMD EPYC), summing to 32 s.", "Together these used 49 vCPU-minutes."]}}